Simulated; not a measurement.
{"series": "Paramagnetic defects on a site of N in wurtzite GaN, at the charge +2", "what_changes": "what is there (a small v is a vacancy)", "about": "These values are gathered from the members' own records, and the series may have further members that aren't given here. A pair of members is compared in the methods that have both. The methods disagree on it if two put it in opposite orders, each by more than any stated margin, and it's otherwise too close to tell if one is within that margin. Signs are counted likewise. A percentage is null where the mean size is within the margin. Agreement between methods doesn't show that they're right.", "quantities": [{"quantity": "the principal hyperfine coupling of ⁶⁹Ga, for the shell and along the axis where it's largest in HSE06, in MHz", "methods_and_checks": ["These are calculated by DFT in VASP, in HSE06, a dielectric-dependent PBE0, r²SCAN and PBEsol, all at HSE06's static structure, with no spin–orbit coupling. Even in the hybrids, a small isotropic part can be off by tens of per cent or more for that reason, as each record's tests on radicals show. Each cell has one k-point. For the same spin density a coupling goes as 1/S. Against measured couplings, HSE06's median error in size was 7% for nuclei other than transition-metal guests' own, which passed our check, and 39% for those, which missed it: d³ and d⁵ ions were too small, and the d⁷ and d⁸ ions of Co, Ni and Cu too large."], "members": [{"member": "Ga_N, S = 1", "HSE06": -360.0, "DD-PBE0": -342.0, "PBEsol": -206.0}, {"member": "Ge_N, S = 3/2", "HSE06": -75.2, "DD-PBE0": -70.9, "r²SCAN": -73.3, "PBEsol": -45.5}, {"member": "Sb_N, S = 1", "note": "another state is close", "HSE06": -103.0, "DD-PBE0": -94.4, "r²SCAN": -99.2, "PBEsol": -55.3}, {"member": "v_N, S = 1/2", "note": "never the lowest charge. In PBEsol this coupling differs between the one k-point and a mesh by 12% of the larger.", "HSE06": 123.0, "DD-PBE0": 126.0, "r²SCAN": 135.0, "PBEsol": 150.0}]}, {"quantity": "the principal hyperfine coupling of ¹⁴N, for the shell and along the axis where it's largest in HSE06, in MHz", "methods_and_checks": ["These are calculated by DFT in VASP, in HSE06, a dielectric-dependent PBE0, r²SCAN and PBEsol, all at HSE06's static structure, with no spin–orbit coupling. Even in the hybrids, a small isotropic part can be off by tens of per cent or more for that reason, as each record's tests on radicals show. Each cell has one k-point. For the same spin density a coupling goes as 1/S. Against measured couplings, HSE06's median error in size was 7% for nuclei other than transition-metal guests' own, which passed our check, and 39% for those, which missed it: d³ and d⁵ ions were too small, and the d⁷ and d⁸ ions of Co, Ni and Cu too large."], "members": [{"member": "Ga_N, S = 1", "HSE06": 11.3, "DD-PBE0": 11.2, "r²SCAN": 12.7, "PBEsol": 10.7}, {"member": "Ge_N, S = 3/2", "HSE06": 6.88, "DD-PBE0": 6.71, "r²SCAN": 7.82, "PBEsol": 6.17}, {"member": "Sb_N, S = 1", "note": "another state is close", "HSE06": 12.0, "DD-PBE0": 11.6, "r²SCAN": 13.3, "PBEsol": 10.2}, {"member": "v_N, S = 1/2", "note": "never the lowest charge. In PBEsol this coupling differs between the one k-point and a mesh by 28% of the larger.", "HSE06": 7.45, "DD-PBE0": 7.34, "r²SCAN": 8.44, "PBEsol": 7.1}], "agreement": {"margin": 1.0, "all methods": {"on_each_member's_sign": {"agree": 4, "disagree": 0}, "on_each_pair's_order": {"agree": 4, "disagree": 0, "too_close_to_tell": 2}}, "DD-PBE0 against HSE06": {"on_each_member's_sign": {"agree": 4, "disagree": 0}, "on_each_pair's_order": {"agree": 4, "disagree": 0, "too_close_to_tell": 2}, "mean_difference": -0.195, "mean_absolute_difference_as_percent_of_the_mean_size": 2.1, "mean_absolute_difference_in_changes_between_members_as_percent_of_their_mean_size": 5.0}, "r²SCAN against HSE06": {"on_each_member's_sign": {"agree": 4, "disagree": 0}, "on_each_pair's_order": {"agree": 4, "disagree": 0, "too_close_to_tell": 2}, "mean_difference": 1.16, "mean_absolute_difference_as_percent_of_the_mean_size": 12.3, "mean_absolute_difference_in_changes_between_members_as_percent_of_their_mean_size": 8.8}, "PBEsol against HSE06": {"on_each_member's_sign": {"agree": 4, "disagree": 0}, "on_each_pair's_order": {"agree": 4, "disagree": 0, "too_close_to_tell": 2}, "mean_difference": -0.865, "mean_absolute_difference_as_percent_of_the_mean_size": 9.2, "mean_absolute_difference_in_changes_between_members_as_percent_of_their_mean_size": 23.2}}}]}